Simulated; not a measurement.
{"property": "nucleation of a metal on a surface: a small cluster, flat against heaped", "metal": "Ag", "atoms": 6, "substrate": "Pt(111)", "series": ["Ag clusters on Pt(111), by the number of atoms", "Clusters of 6 atoms on Pt(111), by the metal", "Clusters of 6 Ag atoms, by the substrate"], "slab": "The slab was cut from the bulk crystal, and its lowest 32 atoms are held. Its cell has 64 atoms.", "method": "Plane-wave PAW DFT, with a dipole correction, a 3×3 k-mesh and 0.15 eV of Gaussian smearing, from which the energies are extrapolated to none. r²SCAN+rVV10 (cutoff 570 eV) chose the structures. RPBE (420 eV) and PBEsol (420 eV) relaxed those again wherever they give a value, with no wider search. Each of these has its own lattice constant. In the DFT code each final energy had a search for lower electronic states with collinear spins, which doesn't try every magnetic order. There is no spin–orbit, zero-point or thermal term, and no vibrations were calculated. The free atom is in each method's lowest state, which needn't be the real atom's.", "search": "The learned potentials PET-MAD-S v1.6.0 and PET-OMat-S v1.0.0 (with D3) relaxed 200 random, grown and altered starts, and any that split or came within 4.3 Å of its periodic image was dropped. r²SCAN+rVV10 at 450 eV on a 2×2 k-mesh shifted off Γ began to relax 21 of their low structures, and went on with 8, of which 3 had the full settings. A potential also chose some of the relaxations' steps, but every structure here ends on DFT's own forces (at most 0.06 eV/Å, or 0.08 in the other relaxed methods).", "definitions": "A cluster is heaped if an atom sits on top of others, or stands over 1.2 Å above one and clearly further from the slab, so an upright one counts. Any other is called flat, and can be tilted, puckered or even three-dimensional. Either may be a saddle. One under which a bond of the slab has parted counts apart, as reacted. Reactions, alloying and defects weren't searched for. But for their difference, the energies are of the lower of flat and heaped, and a positive binding is a gain.", "known_errors": "This method missed our own marks against measurements. In r²SCAN+rVV10, dimers' binding on metals had a median error of 47% (0.09 eV; always guessing the measured median gives 34%), too strong in 6 of 14, with the right sign in 10 of 11 changes over 0.1 eV. Lone atoms' binding, nearly all on metals, had a median error of 26% (0.53 eV; always guessing the measured median gives 15%), too strong in 21 of 26, with the right sign in 48 of 62 changes over 0.1 eV. Whether the flat cluster of six is the lower gave the observed wetting in 50 of 59 pairs, and wrongly said 'wets' in 9 and 'does not wet' in 0, while guessing that metals alone are wetted gets 50. No nitride, silica or passivated face was among these. A search of twice the effort from another seed, on 25 random pairs of this sort, ended over 0.1 eV lower for 8 of 129 structures and as much higher for 1 (by at most 1.2 eV, or 11% of that one's binding against free atoms). It found 6 forms that the first hadn't, and missed 3. With a denser mesh (and a metal one layer thicker) or a wider sheet, the binding per atom of 12 clusters of four against free atoms moved by at most 0.09 eV (2%). Heaped less flat moved by at most 0.11 eV (10% of its mean size), but for one case whose new search missed the lowest heap, by 2.0 eV.", "doubts": ["Some of these results are doubtful; see the notes after them."], "energies_eV": {"heaped less flat, for the whole cluster (positive if flat is lower)": {"r²SCAN+rVV10": 0.67, "RPBE": 0.48, "PBEsol": 0.66}, "binding per atom, against lone adatoms": {"r²SCAN+rVV10": 0.16, "RPBE": 0.04, "PBEsol": 0.2}, "binding of the last atom, against a lone adatom": {"r²SCAN+rVV10": 0.26, "RPBE": 0.08, "PBEsol": 0.29}, "energy per atom over the bulk metal": {"r²SCAN+rVV10": -0.05, "RPBE": -0.13, "PBEsol": 0.0}, "binding per atom, against free atoms": {"r²SCAN+rVV10": 3.22, "RPBE": 2.15, "PBEsol": 3.09}, "binding against two clusters, of 4 and 2 atoms": {"r²SCAN+rVV10": 0.47, "RPBE": 0.18, "PBEsol": 0.51}, "binding against two clusters, of 3 and 3 atoms": {"r²SCAN+rVV10": 0.45, "RPBE": 0.14, "PBEsol": 0.47}}, "agreement_on_the_sign": {"heaped less flat, for the whole cluster (positive if flat is lower)": "all 3 methods agree", "binding per atom, against lone adatoms": "too close to tell, as a value is within 0.04 eV of zero"}, "structures_in_r²SCAN+rVV10": {"surface_cell_ang": [[11.1, 0.0], [5.55, 9.62]], "flat": {"shape": "planar", "raised_atoms": 0, "distances_between_neighbours_ang": [2.82, 2.82, 2.82, 2.82, 2.82, 2.82, 2.84, 2.84, 2.84], "each_atom's_nearest_in_the_slab_ang": ["Pt 2.77, Pt 2.77, Pt 2.84", "Pt 2.72, Pt 2.76, Pt 2.76", "Pt 2.77, Pt 2.77, Pt 2.84", "Pt 2.77, Pt 2.77, Pt 2.84", "Pt 2.72, Pt 2.76, Pt 2.76", "Pt 2.72, Pt 2.76, Pt 2.76"], "heights_over_the_clean_slab's_highest_atom_but_H_ang": [2.27, 2.23, 2.27, 2.27, 2.23, 2.23], "largest_move_of_a_slab_atom_but_H_ang": 0.07, "bader_charge_e": 1.02, "atoms'_Hirshfeld_moments_muB": [0.0, 0.0, 0.0, 0.0, 0.0, 0.0], "moment_of_the_cell_muB": 0.0, "work_function_eV": 4.29, "binding_within_the_cluster_lifted_off_and_frozen_eV": 9.08, "binding_of_that_frozen_cluster_to_the_slab_eV": 10.27, "distance_to_its_periodic_image_ang": 5.5, "atoms_from_its_middle_ang": ["Ag -1.42 0.82 0.02", "Ag 0.00 3.26 -0.02", "Ag 1.42 0.82 0.02", "Ag 0.00 -1.64 0.02", "Ag 2.82 -1.63 -0.02", "Ag -2.82 -1.63 -0.02"], "nearest_slab_atoms_ang": ["Pt -4.19 -2.42 -2.23", "Pt 0.00 4.84 -2.23", "Pt 4.20 -2.42 -2.23", "Pt 2.83 0.03 -2.23", "Pt 1.44 2.44 -2.23", "Pt 1.39 -2.47 -2.23", "Pt -1.44 2.44 -2.23", "Pt -1.39 -2.47 -2.23", "Pt -2.83 0.03 -2.23", "Pt 0.00 0.00 -2.30"]}, "heaped": {"shape": "three-dimensional", "raised_atoms": 1, "distances_between_neighbours_ang": [2.66, 2.72, 2.72, 2.85, 2.85, 2.85, 2.85, 2.87, 3.01, 3.01], "each_atom's_nearest_in_the_slab_ang": ["Pt 2.68, Pt 2.81, Pt 2.85", "Pt 2.68, Pt 2.81, Pt 2.85", "Pt 3.59", "Pt 2.69, Pt 2.79, Pt 2.79", "Pt 2.69, Pt 2.75, Pt 2.82", "Pt 2.69, Pt 2.75, Pt 2.82"], "heights_over_the_clean_slab's_highest_atom_but_H_ang": [2.26, 2.26, 3.44, 2.2, 2.22, 2.22], "largest_move_of_a_slab_atom_but_H_ang": 0.1, "bader_charge_e": 0.94, "atoms'_Hirshfeld_moments_muB": [0.0, 0.0, 0.0, 0.0, 0.0, 0.0], "moment_of_the_cell_muB": 0.0, "work_function_eV": 4.43, "binding_within_the_cluster_lifted_off_and_frozen_eV": 8.99, "binding_of_that_frozen_cluster_to_the_slab_eV": 9.68, "distance_to_its_periodic_image_ang": 6.1, "atoms_from_its_middle_ang": ["Ag -0.63 2.52 -0.17", "Ag 1.87 -1.81 -0.17", "Ag 0.03 0.02 1.01", "Ag 2.07 1.19 -0.24", "Ag -0.95 -2.21 -0.21", "Ag -2.38 0.28 -0.21"], "nearest_slab_atoms_ang": ["Pt 1.97 -0.46 -2.49", "Pt 0.59 1.94 -2.49", "Pt 3.40 1.96 -2.44", "Pt -2.28 -2.93 -2.44", "Pt -3.68 -0.52 -2.44", "Pt 0.56 -2.94 -2.39", "Pt -2.27 1.96 -2.39", "Pt -0.84 -0.48 -2.44", "Pt -0.84 4.34 -2.35", "Pt 3.34 -2.90 -2.35"]}}, "lone_adatom": {"binding_against_the_free_atom_eV": {"r²SCAN+rVV10": 3.06, "RPBE": 2.11, "PBEsol": 2.89}, "in_r²SCAN+rVV10": {"each_atom's_nearest_in_the_slab_ang": ["Pt 2.70, Pt 2.70, Pt 2.70"], "heights_over_the_clean_slab's_highest_atom_but_H_ang": [2.13], "largest_move_of_a_slab_atom_but_H_ang": 0.06, "bader_charge_e": 0.33, "atoms'_Hirshfeld_moments_muB": [0.0], "moment_of_the_cell_muB": 0.0, "work_function_eV": 5.09}}, "free_atom's_unpaired_electrons": {"r²SCAN+rVV10": 1.0, "RPBE": 1.0, "PBEsol": 1.0}, "bulk_metal_cohesive_energy_eV": {"r²SCAN+rVV10": 3.17, "RPBE": 2.02, "PBEsol": 3.09}, "clean_slab_in_r²SCAN+rVV10": {"work_function_eV": 5.83}, "other_runs": "Those of the lone adatom, the clean slab and the other references are in this pair's record of two atoms, and each smaller cluster's in its own.", "notes_on_the_results": {"doubts": ["The program questioned the state or energy of the lone adatom in r²SCAN+rVV10 (unconfirmed_nonmagnetic_state), the flat cluster of 5 in r²SCAN+rVV10 (unconfirmed_nonmagnetic_state), the heaped cluster of 5 in r²SCAN+rVV10 (unconfirmed_nonmagnetic_state), the flat cluster in r²SCAN+rVV10 (unconfirmed_nonmagnetic_state), the heaped cluster in r²SCAN+rVV10 (unconfirmed_nonmagnetic_state) and the clean slab in r²SCAN+rVV10 (unconfirmed_nonmagnetic_state)."]}, "run_times": ["search for a cluster's structures on the learned potential PET-MAD-S v1.6.0 (70 atoms): 314 s on 8 vCPUs (Intel Xeon).", "search for a cluster's structures on the learned potential PET-OMat-S v1.0.0 (70 atoms): 121 s on 8 vCPUs (Intel Xeon).", "r²SCAN+rVV10 points of a first look at a cluster (first steps chosen on PET-MAD-S v1.6.0, corrected to them), in the DFT code, 12 runs (70 atoms): 64 to 94 s each on 8 vCPUs (AMD EPYC).", "r²SCAN+rVV10 points of a first look at a cluster (first steps chosen on PET-OMat-S v1.0.0, corrected to them), in the DFT code, 9 runs (70 atoms): 67 to 78 s each on 8 vCPUs (AMD EPYC).", "r²SCAN+rVV10 points that relax a cluster, with the search for lower states (first steps chosen on PET-MAD-S v1.6.0, corrected to them), in the DFT code, 3 runs (70 atoms): 1,406 to 1,408 s each on 16 vCPUs (AMD EPYC).", "RPBE points that relax a cluster, with the search for lower states (first steps chosen on PET-MAD-S v1.6.0, corrected to them), in the DFT code, 2 runs (70 atoms): 343 to 425 s each on 16 vCPUs (AMD EPYC).", "PBEsol points that relax a cluster, with the search for lower states (first steps chosen on PET-MAD-S v1.6.0, corrected to them), in the DFT code, 2 runs (70 atoms): 234 to 244 s each on 16 vCPUs (AMD EPYC).", "r²SCAN+rVV10 single points of a cluster lifted off its slab, with the search for lower states, in the DFT code, 2 runs (6 atoms): 32 to 38 s each on 8 vCPUs (AMD EPYC)."]}